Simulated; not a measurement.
{"series": "Ordered monolayers: R = butyl; bare RuAl(110); 3.99 molecules per nm²", "what_changes": "the head", "about": "These values are gathered from the members' own records, and the series may have further members that aren't given here. A pair of members is compared in the methods that have both. The methods disagree on it if two put it in opposite orders, each by more than any stated margin, and it's otherwise too close to tell if one is within that margin. Signs are counted likewise. A percentage is null where the mean size is within the margin. Agreement between methods doesn't show that they're right.", "quantities": [{"quantity": "the energy of the equation, per molecule, in eV", "methods_and_checks": ["Plane-wave PAW DFT in VASP 6.6.1, at 0 K with no vibrations. rev-vdW-DF2 relaxed the structures, and r²SCAN+rVV10, optB88-vdW and BEEF-vdW are single points on those. These calculations missed our marks against measured monolayers, as their changes of work function are off by 69 to 87%, mostly too negative, and their energies are unchecked. A second, harder search of 55 random layers found a packing over 0.1 eV lower for 3 of them, by up to 0.3 eV (16%). It moved their changes of work function, which depend strongly on the packing, by about 0.14 eV (12%) on average, and by up to 1.6 eV."], "members": [{"member": "R–COOH → RCOO* + ½ H₂", "rev-vdW-DF2": -1.61, "r²SCAN+rVV10": -1.63, "optB88-vdW": -1.84, "BEEF-vdW": -1.36}, {"member": "R–C≡CH → RCC* + ½ H₂", "rev-vdW-DF2": -2.54, "r²SCAN+rVV10": -2.74, "optB88-vdW": -2.5, "BEEF-vdW": -2.02}, {"member": "R–NH₂ → RNH₂*", "rev-vdW-DF2": -1.29, "r²SCAN+rVV10": -1.39, "optB88-vdW": -1.39, "BEEF-vdW": -0.85}, {"member": "R–PO(OH)₂ → RPO₃* + H₂", "note": "This layer is overcrowded: in rev-vdW-DF2 that of 3.19 per nm², at -2.81 eV a molecule, is lower even per area.", "rev-vdW-DF2": -2.09, "r²SCAN+rVV10": -2.1, "optB88-vdW": -2.37, "BEEF-vdW": -1.64}, {"member": "R–PO(OH)₂ → RPO₃H* + ½ H₂", "rev-vdW-DF2": -2.22, "r²SCAN+rVV10": -2.34, "optB88-vdW": -2.48, "BEEF-vdW": -1.7}, {"member": "R–SH → RS* + ½ H₂", "rev-vdW-DF2": -2.46, "r²SCAN+rVV10": -2.58, "optB88-vdW": -2.48, "BEEF-vdW": -2.03}, {"member": "R–SO₃H → RSO₃* + ½ H₂", "rev-vdW-DF2": -1.88, "r²SCAN+rVV10": -1.99, "optB88-vdW": -2.12, "BEEF-vdW": -1.58}], "agreement": {"margin": 0.1, "all methods": {"on_each_member's_sign": {"agree": 7, "disagree": 0}, "on_each_pair's_order": {"agree": 16, "disagree": 0, "too_close_to_tell": 5}}, "r²SCAN+rVV10 against rev-vdW-DF2": {"on_each_member's_sign": {"agree": 7, "disagree": 0}, "on_each_pair's_order": {"agree": 20, "disagree": 0, "too_close_to_tell": 1}, "mean_difference": -0.0971, "mean_absolute_difference_as_percent_of_the_mean_size": 4.8, "mean_absolute_difference_in_changes_between_members_as_percent_of_their_mean_size": 13.6}, "optB88-vdW against rev-vdW-DF2": {"on_each_member's_sign": {"agree": 7, "disagree": 0}, "on_each_pair's_order": {"agree": 18, "disagree": 0, "too_close_to_tell": 3}, "mean_difference": -0.156, "mean_absolute_difference_as_percent_of_the_mean_size": 8.3, "mean_absolute_difference_in_changes_between_members_as_percent_of_their_mean_size": 27.3}, "BEEF-vdW against rev-vdW-DF2": {"on_each_member's_sign": {"agree": 7, "disagree": 0}, "on_each_pair's_order": {"agree": 18, "disagree": 0, "too_close_to_tell": 3}, "mean_difference": 0.416, "mean_absolute_difference_as_percent_of_the_mean_size": 20.7, "mean_absolute_difference_in_changes_between_members_as_percent_of_their_mean_size": 21.9}}}, {"quantity": "the change of work function, in eV", "methods_and_checks": ["Plane-wave PAW DFT in VASP 6.6.1, at 0 K with no vibrations. rev-vdW-DF2 relaxed the structures, and r²SCAN+rVV10, optB88-vdW and BEEF-vdW are single points on those. These calculations missed our marks against measured monolayers, as their changes of work function are off by 69 to 87%, mostly too negative, and their energies are unchecked. A second, harder search of 55 random layers found a packing over 0.1 eV lower for 3 of them, by up to 0.3 eV (16%). It moved their changes of work function, which depend strongly on the packing, by about 0.14 eV (12%) on average, and by up to 1.6 eV."], "members": [{"member": "R–COOH → RCOO* + ½ H₂", "rev-vdW-DF2": -1.45, "r²SCAN+rVV10": -1.51, "optB88-vdW": -1.42, "BEEF-vdW": -1.33}, {"member": "R–C≡CH → RCC* + ½ H₂", "rev-vdW-DF2": -0.76, "r²SCAN+rVV10": -0.79, "optB88-vdW": -0.72, "BEEF-vdW": -0.67}, {"member": "R–NH₂ → RNH₂*", "rev-vdW-DF2": -2.59, "r²SCAN+rVV10": -2.67, "optB88-vdW": -2.59, "BEEF-vdW": -2.56}, {"member": "R–PO(OH)₂ → RPO₃* + H₂", "note": "This layer is overcrowded: in rev-vdW-DF2 that of 3.19 per nm², at -2.81 eV a molecule, is lower even per area.", "rev-vdW-DF2": -1.35, "r²SCAN+rVV10": -1.33, "optB88-vdW": -1.31, "BEEF-vdW": -1.18}, {"member": "R–PO(OH)₂ → RPO₃H* + ½ H₂", "rev-vdW-DF2": -1.06, "r²SCAN+rVV10": -1.07, "optB88-vdW": -1.02, "BEEF-vdW": -0.95}, {"member": "R–SH → RS* + ½ H₂", "rev-vdW-DF2": -1.25, "r²SCAN+rVV10": -1.25, "optB88-vdW": -1.2, "BEEF-vdW": -1.13}, {"member": "R–SO₃H → RSO₃* + ½ H₂", "rev-vdW-DF2": -0.66, "r²SCAN+rVV10": -0.58, "optB88-vdW": -0.61, "BEEF-vdW": -0.48}], "agreement": {"margin": 0.3, "all methods": {"on_each_member's_sign": {"agree": 7, "disagree": 0}, "on_each_pair's_order": {"agree": 14, "disagree": 0, "too_close_to_tell": 7}}, "r²SCAN+rVV10 against rev-vdW-DF2": {"on_each_member's_sign": {"agree": 7, "disagree": 0}, "on_each_pair's_order": {"agree": 14, "disagree": 0, "too_close_to_tell": 7}, "mean_difference": -0.0114, "mean_absolute_difference_as_percent_of_the_mean_size": 3.1, "mean_absolute_difference_in_changes_between_members_as_percent_of_their_mean_size": 9.0}, "optB88-vdW against rev-vdW-DF2": {"on_each_member's_sign": {"agree": 7, "disagree": 0}, "on_each_pair's_order": {"agree": 14, "disagree": 0, "too_close_to_tell": 7}, "mean_difference": 0.0357, "mean_absolute_difference_as_percent_of_the_mean_size": 2.7, "mean_absolute_difference_in_changes_between_members_as_percent_of_their_mean_size": 2.5}, "BEEF-vdW against rev-vdW-DF2": {"on_each_member's_sign": {"agree": 7, "disagree": 0}, "on_each_pair's_order": {"agree": 14, "disagree": 0, "too_close_to_tell": 7}, "mean_difference": 0.117, "mean_absolute_difference_as_percent_of_the_mean_size": 9.0, "mean_absolute_difference_in_changes_between_members_as_percent_of_their_mean_size": 8.3}}}]}